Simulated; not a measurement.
{"formula": "LaGeF7", "space_group": "P2_1/c", "property": "effective masses", "method": {"name": "r²SCAN without spin–orbit coupling or phonons, as the bare bands' conductivity masses, averaged over each edge's carriers at 300 K", "program": "The DFT code and BoltzTraP2 26.3.1"}, "notes": ["A carrier's mass is the harmonic mean over directions.", "The distance to the next band is the least at one k-point, among the states within 0.1 eV of the edge.", "A density-of-states mass gives the effective density of states at 300 K, and can lie under the conductivity mass where a band isn't parabolic.", "Values are capped at 50 mₑ. A heavier mass is only rough, and the interpolation's noise can make it far too light.", "Coordinates of k are in the reciprocal axes of the conventional cell.", "The remaining notes are on the crystal's structure and ground state.", "The gap of a halide in r²SCAN is typically 25 to 35% too narrow, by our tests."], "caution": "Some of these results are doubtful; see the notes after them.", "values": {"electron_mass_mₑ": "over 50", "electron_masses_by_direction_mₑ": {"at 4° from a": 43, "along b": 49, "at 4° from the normal to the ab plane": "over 50"}, "electron_density_of_states_mass_mₑ": 35, "effective_density_of_conduction_states_at_300_K_per_cm3": 5.2e+21, "conduction_bottom_at": "near k = (0, 0.31, 0)", "distance_to_the_next_conduction_band_eV": 0.0, "hole_mass_mₑ": 16, "hole_masses_by_direction_mₑ": {"along b": 5.5, "at 14° from c": "over 50", "at 14° from the normal to the bc plane": "over 50"}, "hole_density_of_states_mass_mₑ": 15, "effective_density_of_valence_states_at_300_K_per_cm3": 1.5e+21, "valence_top_at": "Γ", "distance_to_the_next_valence_band_eV": 0.0}, "structure": {"cell": {"a": 9.117, "b": 5.436, "c": 12.211, "beta": 118.99}, "sites": [["La", "4e", 0.1902, 0.2388, 0.2618], ["Ge", "4e", 0.2772, 0.7438, 0.042], ["F", "4e", 0.0409, 0.63, 0.7234], ["F", "4e", 0.0519, 0.736, 0.9538], ["F", "4e", 0.2676, 0.5588, 0.1612], ["F", "4e", 0.2709, 0.0153, 0.1236], ["F", "4e", 0.2862, 0.0318, 0.4632], ["F", "4e", 0.289, 0.5699, 0.4249], ["F", "4e", 0.498, 0.2389, 0.3676]], "relaxed_in": "r²SCAN", "starting_structure": "a guess, made by putting other elements into another crystal's structure, and relaxing or resizing it with learned potentials"}, "ground_state": {"method": "r²SCAN", "program": "dft", "energy_above_hull_meV_per_atom": 0, "magnetic_order": "none"}, "notes_on_the_results": {"notes": ["The conduction band comes within 0.02 eV of its bottom at Γ too.", "Electrons, whose edge lies at a point near k = (0, 0.31, 0): 43.2 mₑ at 4° from a, 48.8 along b and 190 at 4° from the normal to the ab plane, with a harmonic mean of 61. Their band comes within 0.02 eV of that edge at Γ, where the gap counts as direct. Their density-of-states mass, with all bands and valleys, is 34.9 mₑ. At the edge's own wavevector, the next band lies 0.02 eV higher. Among the states within 0.1 eV of the edge, that vertical distance falls to zero.", "Holes, whose edge lies at Γ: 5.49 mₑ along b, 220 at 14° from c and 250 at 14° from the normal to the bc plane, with a harmonic mean of 15.7. Their density-of-states mass, with all bands and valleys, is 15.5 mₑ. At the edge's own wavevector, the next band lies 0.01 eV lower. Among the states within 0.1 eV of the edge, that vertical distance falls to zero."], "on_the_method": {"known_error": "We have no test on bands as narrow as its electrons' and holes', whose masses depend strongly on the functional, and whose real carriers often hop as small polarons."}}, "run_times": {"this_property": ["r²SCAN single point with band energies, 4 runs (36 atoms, 24 k-points): from 20 s (bands at 33 k-points) to 77 s (bands at 320 k-points) on 16 vCPUs (AMD EPYC), summing to 3.4 min.", "r²SCAN single point with band energies (36 atoms, 24 k-points, bands at 1 k-point): 22 s on 4 vCPUs (AMD EPYC).", "BoltzTraP2, band interpolation and Boltzmann transport (36 atoms, 47 bands, 111 irreducible k-points): 8 s on 4 vCPUs (AMD EPYC).", "Together these used 56 vCPU-minutes."]}}